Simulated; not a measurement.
{"property": "nucleation of a metal on a surface: a small cluster, flat against heaped", "metal": "Re", "atoms": 2, "substrate": "monolayer WSe₂", "series": ["Re clusters on monolayer WSe₂, by the number of atoms", "Clusters of 2 atoms on monolayer WSe₂, by the metal", "Clusters of 2 Re atoms, by the substrate"], "slab": "It's one free-standing layer. Its cell has 48 atoms.", "method": "Plane-wave PAW DFT, with a dipole correction, a 2×2 k-mesh and 0.03 eV of Gaussian smearing, from which the energies are extrapolated to none. r²SCAN+rVV10 (cutoff 450 eV) chose the structures. PBEsol (420 eV) and rev-vdW-DF2 (420 eV) relaxed those again wherever they give a value, with no wider search. Each of these has its own lattice constant. HSE06+D3(BJ) (420 eV) gives single points on r²SCAN+rVV10's structures. In the DFT code each final energy had a search for lower electronic states with collinear spins, which doesn't try every magnetic order. There is no spin–orbit, zero-point or thermal term, and no vibrations were calculated. The free atom is in each method's lowest state, which needn't be the real atom's.", "search": "The learned potentials PET-MAD-S v1.6.0 and PET-OMat-S v1.0.0 (with D3) and a third one relaxed 350 random, grown and altered starts, and any that split or came within 4.3 Å of its periodic image was dropped. r²SCAN+rVV10 at 450 eV on a 1×1 k-mesh shifted off Γ began to relax 16 of their low structures, and went on with 8, of which 4 had the full settings. A potential also chose some of the relaxations' steps, but every structure here ends on DFT's own forces (at most 0.06 eV/Å, or 0.08 in the other relaxed methods).", "definitions": "A cluster is heaped if an atom sits on top of others, or stands over 1.2 Å above one and clearly further from the slab, so an upright one counts. Any other is called flat, and can be tilted, puckered or even three-dimensional. Either may be a saddle. One under which a bond of the slab has parted counts apart, as reacted. Reactions, alloying and defects weren't searched for. But for their difference, the energies are of the lower of flat and heaped, and a positive binding is a gain.", "known_errors": "This method missed our own marks against measurements. In r²SCAN+rVV10, dimers' binding on metals had a median error of 47% (0.09 eV; always guessing the measured median gives 34%), too strong in 6 of 14, with the right sign in 10 of 11 changes over 0.1 eV. Lone atoms' binding, nearly all on metals, had a median error of 26% (0.53 eV; always guessing the measured median gives 15%), too strong in 21 of 26, with the right sign in 48 of 62 changes over 0.1 eV. Whether the flat cluster of six is the lower gave the observed wetting in 50 of 59 pairs, and wrongly said 'wets' in 9 and 'does not wet' in 0, while guessing that metals alone are wetted gets 50. No nitride, silica or passivated face was among these. A search of twice the effort from another seed, on 25 random pairs of this sort, ended over 0.1 eV lower for 8 of 129 structures and as much higher for 1 (by at most 1.2 eV, or 11% of that one's binding against free atoms). It found 6 forms that the first hadn't, and missed 3. With a denser mesh (and a metal one layer thicker) or a wider sheet, the binding per atom of 12 clusters of four against free atoms moved by at most 0.09 eV (2%). Heaped less flat moved by at most 0.11 eV (10% of its mean size), but for one case whose new search missed the lowest heap, by 2.0 eV.", "doubts": ["Some of these results are doubtful; see the notes after them."], "energies_eV": {"heaped less flat, for the whole cluster (positive if flat is lower)": {"r²SCAN+rVV10": -0.66, "PBEsol": -0.65, "rev-vdW-DF2": -0.55, "HSE06+D3(BJ)": -0.75}, "binding per atom, against lone adatoms": {"r²SCAN+rVV10": 1.84, "PBEsol": 1.93, "rev-vdW-DF2": 2.05, "HSE06+D3(BJ)": 1.68}, "binding of the last atom, against a lone adatom": {"r²SCAN+rVV10": 3.68, "PBEsol": 3.86, "rev-vdW-DF2": 4.11, "HSE06+D3(BJ)": 3.36}, "energy per atom over the bulk metal": {"r²SCAN+rVV10": 5.33, "PBEsol": 5.34, "rev-vdW-DF2": 5.09}, "binding per atom, against free atoms": {"r²SCAN+rVV10": 2.63, "PBEsol": 3.44, "rev-vdW-DF2": 2.99, "HSE06+D3(BJ)": 2.46}}, "agreement_on_the_sign": {"heaped less flat, for the whole cluster (positive if flat is lower)": "all 4 methods agree", "binding per atom, against lone adatoms": "all 4 methods agree"}, "reacted_over_the_lowest_intact_in_r²SCAN+rVV10_eV": -3.27, "structures_in_r²SCAN+rVV10": {"surface_cell_ang": [[13.2, 0.0], [6.6, 11.43]], "flat": {"shape": "a line", "raised_atoms": 0, "distances_between_neighbours_ang": [2.08], "each_atom's_nearest_in_the_slab_ang": ["Se 2.74, Se 2.75", "Se 2.45"], "heights_over_the_clean_slab's_highest_atom_but_H_ang": [2.2, 2.36], "largest_move_of_a_slab_atom_but_H_ang": 0.04, "bader_charge_e": 0.31, "atoms'_Hirshfeld_moments_muB": [-2.0, 0.5], "moment_of_the_cell_muB": -2.0, "highest_filled_and_lowest_empty_level_on_the_mesh_from_the_vacuum_eV": [-4.46, -3.76], "binding_within_the_cluster_lifted_off_and_frozen_eV": 3.16, "binding_of_that_frozen_cluster_to_the_slab_eV": 1.45, "distance_to_its_periodic_image_ang": 11.4, "atoms_from_its_middle_ang": ["Re -0.90 -0.53 -0.08", "Re 0.90 0.53 0.08"], "nearest_slab_atoms_ang": ["Se 1.45 0.84 -2.28", "Se -0.21 -2.04 -2.26", "Se -1.87 0.83 -2.26"]}, "heaped": {"shape": "a line", "raised_atoms": 1, "distances_between_neighbours_ang": [2.15], "each_atom's_nearest_in_the_slab_ang": ["Se 4.09", "Se 2.45, Se 2.45, Se 2.45"], "heights_over_the_clean_slab's_highest_atom_but_H_ang": [3.66, 1.51], "largest_move_of_a_slab_atom_but_H_ang": 0.1, "bader_charge_e": 0.34, "atoms'_Hirshfeld_moments_muB": [2.6, -0.5], "moment_of_the_cell_muB": 2.0, "highest_filled_and_lowest_empty_level_on_the_mesh_from_the_vacuum_eV": [-4.14, -3.71], "binding_within_the_cluster_lifted_off_and_frozen_eV": 3.0, "binding_of_that_frozen_cluster_to_the_slab_eV": 2.27, "distance_to_its_periodic_image_ang": 13.2, "atoms_from_its_middle_ang": ["Re -0.02 -0.01 1.07", "Re 0.02 0.01 -1.08"], "nearest_slab_atoms_ang": ["Se -1.69 1.00 -2.52", "Se 0.03 -1.97 -2.52", "Se 1.74 1.00 -2.52", "W 0.02 0.01 -4.20"]}, "reacted": {"shape": "a line", "distances_between_neighbours_ang": [2.31], "each_atom's_nearest_in_the_slab_ang": ["Se 2.52, W 2.57, W 2.57, Se 2.74, Se 2.74", "Se 2.39, Se 2.46, Se 2.46"], "heights_over_the_clean_slab's_highest_atom_but_H_ang": [0.08, 1.14], "slab_bonds_parted": {"Se–W": 3}, "largest_move_of_a_slab_atom_but_H_ang": 2.63, "bader_charge_e": 0.66, "atoms'_Hirshfeld_moments_muB": [0.2, 0.8], "moment_of_the_cell_muB": 2.0, "highest_filled_and_lowest_empty_level_on_the_mesh_from_the_vacuum_eV": [-4.48, -4.3], "distance_to_its_periodic_image_ang": 11.5, "atoms_from_its_middle_ang": ["Re 0.89 0.51 -0.53", "Re -0.89 -0.51 0.53"], "nearest_slab_atoms_ang": ["Se 0.75 0.43 1.99", "Se -1.26 -2.68 -0.57", "Se -2.95 0.25 -0.57", "W 0.31 2.16 -2.41", "W 2.02 -0.82 -2.41", "Se 1.97 3.03 -0.63", "Se 3.61 0.19 -0.63", "W -1.13 -0.65 -2.25", "Se -1.31 3.08 -0.68", "Se 2.01 -2.67 -0.68"]}}, "states_in_HSE06+D3(BJ)": {"flat": {"moment_of_the_cell_muB": -2.0, "highest_filled_and_lowest_empty_level_on_the_mesh_from_the_vacuum_eV": [-4.4, -3.52]}, "heaped": {"moment_of_the_cell_muB": 2.0, "highest_filled_and_lowest_empty_level_on_the_mesh_from_the_vacuum_eV": [-4.37, -3.47]}, "clean slab": {"band_edges_from_the_vacuum_on_a_3x3_mesh_through_Gamma_eV": [-5.48, -3.44]}, "D3's_part_of_heaped_less_flat_which_can_jump_with_coordination_eV": 0.13}, "lone_adatom": {"binding_against_the_free_atom_eV": {"r²SCAN+rVV10": 0.8, "PBEsol": 1.51, "rev-vdW-DF2": 0.94, "HSE06+D3(BJ)": 0.78}, "in_r²SCAN+rVV10": {"each_atom's_nearest_in_the_slab_ang": ["Se 2.34, Se 2.35, Se 2.40, W 2.68"], "heights_over_the_clean_slab's_highest_atom_but_H_ang": [1.1], "largest_move_of_a_slab_atom_but_H_ang": 0.41, "bader_charge_e": 0.35, "atoms'_Hirshfeld_moments_muB": [2.1], "moment_of_the_cell_muB": 3.0, "highest_filled_and_lowest_empty_level_on_the_mesh_from_the_vacuum_eV": [-4.64, -3.86]}}, "free_atom's_unpaired_electrons": {"r²SCAN+rVV10": 5.0, "PBEsol": 5.0, "rev-vdW-DF2": 5.0, "HSE06+D3(BJ)": 5.0}, "bulk_metal_cohesive_energy_eV": {"r²SCAN+rVV10": 7.96, "PBEsol": 8.79, "rev-vdW-DF2": 8.08}, "clean_slab_in_r²SCAN+rVV10": {"band_edges_from_the_vacuum_on_a_3x3_mesh_through_Gamma_eV": [-5.35, -3.64]}, "notes_on_the_results": {"doubts": ["With 1 and 2 Re a reacted structure lies lower in r²SCAN+rVV10, so the intact ones that the energies use are only metastable."]}, "run_times": ["relaxations with a learned potential, and not DFT, 6 runs (49 to 50 atoms): 1 to 3 s each on one shared H100.", "search for a cluster's structures on the learned potential PET-MAD-S v1.6.0, 2 runs (49 to 50 atoms): 61 to 159 s each on 8 vCPUs (AMD EPYC, Intel Xeon).", "search for a cluster's structures on the learned potential PET-OMat-S v1.0.0, 2 runs (49 to 50 atoms): 46 to 185 s each on 8 vCPUs (AMD EPYC, Intel Xeon).", "r²SCAN+rVV10 points of a first look at a cluster, in the DFT code, 6 runs (49 to 50 atoms): 207 to 1,119 s each on 8 vCPUs (AMD EPYC 9755, Intel Xeon).", "r²SCAN+rVV10 points of a first look at a cluster (first steps chosen on PET-MAD-S v1.6.0, corrected to them), in the DFT code, 10 runs (49 to 50 atoms): 138 to 995 s each on 8 vCPUs (AMD EPYC, AMD EPYC 9755, Intel Xeon).", "r²SCAN+rVV10 points of a first look at a cluster (first steps chosen on PET-OMat-S v1.0.0, corrected to them), in the DFT code, 7 runs (49 to 50 atoms): 208 to 998 s each on 8 vCPUs (AMD EPYC, AMD EPYC 9755, Intel Xeon).", "r²SCAN+rVV10 points that relax a cluster, in the DFT code, 3 runs (49 to 50 atoms): 120 to 377 s each on 8 vCPUs (AMD EPYC, Intel Xeon).", "r²SCAN+rVV10 points that relax a cluster (first steps chosen on PET-MAD-S v1.6.0, corrected to them), in the DFT code, 6 runs (49 to 50 atoms): 59 to 376 s each on 8 vCPUs (AMD EPYC, Intel Xeon).", "r²SCAN+rVV10 points that relax a cluster (first steps chosen on PET-OMat-S v1.0.0, corrected to them), in the DFT code, 3 runs (49 to 50 atoms): 182 to 1,562 s each on 8 vCPUs (AMD EPYC, Intel Xeon).", "r²SCAN+rVV10 points that relax a cluster, with the search for lower states (first steps chosen on PET-MAD-S v1.6.0, corrected to them), in the DFT code, 6 runs (49 to 50 atoms): 385 to 1,895 s each on 16 vCPUs (AMD EPYC, Intel Xeon).", "PBEsol points that relax a cluster, with the search for lower states (first steps chosen on PET-MAD-S v1.6.0, corrected to them), in the DFT code, 3 runs (49 to 50 atoms): 108 to 260 s each on 16 vCPUs (AMD EPYC, Intel Xeon).", "rev-vdW-DF2 points that relax a cluster, with the search for lower states (first steps chosen on PET-MAD-S v1.6.0, corrected to them), in the DFT code, 3 runs (49 to 50 atoms): 353 to 413 s each on 16 vCPUs (Intel Xeon).", "HSE06+D3(BJ) single point of a cluster on its slab, with the search for lower states, in the DFT code, 3 runs (49 to 50 atoms): 742 to 2,022 s each on 32 vCPUs (AMD EPYC, Intel Xeon).", "r²SCAN+rVV10 single points of a cluster lifted off its slab, with the search for lower states, in the DFT code, 2 runs (2 atoms): 72 to 188 s each on 8 vCPUs (AMD EPYC, Intel Xeon).", "r²SCAN+rVV10 scan of a sheet's lattice constant in the DFT code (3 atoms): 15 s on 8 vCPUs (AMD EPYC).", "r²SCAN+rVV10 relaxation of a clean slab (48 atoms): 223 s on 16 vCPUs (AMD EPYC).", "test of whether clusters break a slab's bonds, on the learned potential PET-MAD-S v1.6.0 (52 atoms): 78 s on 4 vCPUs (Intel Xeon).", "test of whether clusters break a slab's bonds, on the learned potential PET-OMat-S v1.0.0 (52 atoms): 67 s on 4 vCPUs (Intel Xeon).", "drawing of a cluster's random starts, 14 runs (49 to 54 atoms): 2 to 5 s each on 4 vCPUs (AMD EPYC, Intel Xeon).", "r²SCAN+rVV10 points that relax a cluster, with the search for lower states (first steps chosen on PET-OMat-S v1.0.0, corrected to them), in the DFT code (49 atoms): 2,174 s on 16 vCPUs (Intel Xeon).", "PBEsol scan of a sheet's lattice constant in the DFT code (3 atoms): 18 s on 8 vCPUs (AMD EPYC).", "PBEsol relaxation of a clean slab, 2 runs (48 atoms): 10 to 51 s each on 16 vCPUs (AMD EPYC).", "rev-vdW-DF2 scan of a sheet's lattice constant in the DFT code (3 atoms): 22 s on 8 vCPUs (AMD EPYC).", "rev-vdW-DF2 relaxation of a clean slab, 2 runs (48 atoms): 14 to 85 s each on 16 vCPUs (AMD EPYC).", "r²SCAN+rVV10 single point of a clean slab, with the search for lower states, in the DFT code (48 atoms): 201 s on 16 vCPUs (AMD EPYC).", "r²SCAN+rVV10 states of a free atom in the DFT code (1 atoms): 34 s on 8 vCPUs (AMD EPYC).", "r²SCAN+rVV10 relaxation of a bulk metal in the DFT code (2 atoms): 15 s on 8 vCPUs (AMD EPYC).", "r²SCAN+rVV10 single point of a clean slab, for its band edges, in the DFT code (48 atoms): 7 s on one H200.", "PBEsol single point of a clean slab, with the search for lower states, in the DFT code (48 atoms): 54 s on 16 vCPUs (AMD EPYC).", "PBEsol states of a free atom in the DFT code (1 atoms): 11 s on 8 vCPUs (AMD EPYC).", "PBEsol relaxation of a bulk metal in the DFT code (2 atoms): 9 s on 8 vCPUs (AMD EPYC).", "rev-vdW-DF2 single point of a clean slab, with the search for lower states, in the DFT code (48 atoms): 63 s on 16 vCPUs (AMD EPYC).", "rev-vdW-DF2 states of a free atom in the DFT code (1 atoms): 17 s on 8 vCPUs (AMD EPYC).", "rev-vdW-DF2 relaxation of a bulk metal in the DFT code (2 atoms): 11 s on 8 vCPUs (AMD EPYC).", "HSE06+D3(BJ) single point of a clean slab, with the search for lower states, in the DFT code (48 atoms): 40 s on one H200.", "HSE06+D3(BJ) states of a free atom in the DFT code (1 atoms): 40 s on 8 vCPUs (AMD EPYC 9755).", "HSE06+D3(BJ) single point of a clean slab, for its band edges, in the DFT code (48 atoms): 12 s on one H200."]}